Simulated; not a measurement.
{"material": "Cm ScAl₃N₄(010) [wurtzite (11-20)] on R-3m GeSb₂Te₄(0001)", "family": "junctions of semiconductors and insulators", "design": {"substrate": "GeSb2Te4", "film": "ScAl3N4", "fit": 1}, "method": "One abrupt interface between two stoichiometric slabs in vacuum, at 0 K, with the film strained to the substrate. Indices are on the axes of each space group's standard setting. Each crystal was relaxed beforehand in r²SCAN+rVV10 in VASP. The learned potential PET-MAD ranked its faces and endings, and with D3 chose the arrangement, and but for magnetic metals and some other magnets set the film's thinning and inner displacements and each slab's far face, which DFT holds as they are. r²SCAN+rVV10 in our DFT code (PAW, 480 eV, dipole correction) relaxed up to 6 Å on each side of the interface, and the same atoms of each slab alone, for up to three pairs of endings. The values are those of the pair with the highest work of separation less the cost of its two cuts, which is the potential's less what the bare slabs gain in DFT. Band edges are those of the unstrained bulk crystals in HSE06, plus any spin–orbit shift, lined up by the atoms' potentials in each slab's middle, and followed to the interface along any field there. The spin–orbit shifts of GeSb₂Te₄ are HSE06's own, on that build. They're how far the whole zone's edges move, against the mean potential, when the coupling is turned on.", "check_against_measurements": {"summary": "The valence offsets were compared with published measurements on 103 pairs, whatever face was measured, and the conduction offsets on 40, many of them derived from measured gaps. They were 0.91 and 0.93 eV off (root mean square). Half of the valence offsets were within 0.38 eV, but 19 missed by over 1 eV, and the worst by 3.9 eV. Sorted afterwards, those with a face that is said to be made neutral by a partly filled plane, or with a warning of a field, did no better than predicting no change, and those with a gap of over 6 eV were about 1.2 eV off. The work and the dipole are unchecked. About a fifth of the library was added after this comparison: most of its magnets, ordered alloys and semimetals, every crystal of over 24 atoms, and those with Pr, Nd or a noble gas.", "properties": {"valence offset": {"bar": "missed, with a mean error in a change of 0.92 eV, against a bar of 0.35 and 1.76 for predicting no change", "least_change_taken_as_resolved": "0.95 eV"}, "conduction offset": {"bar": "missed, with a mean error in a change of 0.70 eV, against a bar of 0.35 and 1.42 for predicting no change", "least_change_taken_as_resolved": "0.95 eV"}}}, "known_limit": "Our DFT code often warns that a k-mesh, which is shifted off Γ, lacks the crystal's symmetry. For 107 bulk crystals with that warning, the HSE06 gaps were within 0.1 eV of VASP's. Its effect on the slabs is untested.", "warnings": ["GeSb₂Te₄ is a small ordered cell, which stands for a crystal whose mixed atoms are usually disordered. Its gap and band edges may differ from a random one's by a few tenths of an eV.", "ScAl₃N₄ is a small ordered cell, which stands for a crystal whose mixed atoms are usually disordered. Its gap and band edges may differ from a random one's by a few tenths of an eV.", "Nothing tests how far the two crystals would react in time, or whether this interface could be grown. Other faces, endings or oxygen contents can give very different values."], "caution": "Some of these results are doubtful; see the notes after them.", "substrate": {"formula": "GeSb2Te4", "space_group": "R-3m", "lattice_lengths_A": [4.26, 4.26, 41.25], "face": "(0001)", "cells_in_the_ending": 1, "outer_planes_before_relaxing": "Te, Sb at 1.7 Å", "on_the_relaxed_bare_face": "each element's outermost atom lies at a depth of 0.0 Å for Te, 1.7 Å for Sb and 5.4 Å for Ge", "hse06_gap_eV": 0.12, "r2scan_rvv10_gap_without_spin_orbit_coupling_eV": 0.31, "spin_orbit_coupling_included": true, "bare_ionisation_energy_eV": 4.57, "bare_electron_affinity_eV": 4.44}, "film": {"formula": "ScAl3N4", "space_group": "Cm", "lattice_lengths_A": [11.554, 3.202, 5.592], "face": "(010)", "cells_in_the_ending": 1, "outer_planes_before_relaxing": "ScAl₃N₄, ScAl₃N₄ at 1.6 Å", "on_the_relaxed_bare_face": "each element's outermost atom lies at a depth of 0.0 Å for Sc, 0.0 Å for N and 0.4 Å for Al", "note": "The lattice lengths are the unstrained crystal's, and the bare levels the strained film's.", "hse06_gap_eV": 5.04, "r2scan_rvv10_gap_without_spin_orbit_coupling_eV": 4.23, "spin_orbit_coupling_included": false, "bare_ionisation_energy_eV": 6.04, "bare_electron_affinity_eV": 1.0}, "fit": "2 cells of ScAl₃N₄(010) on 7 of GeSb₂Te₄(0001), with [100] along [41-50], in 110.0 Å² and 290 atoms; the film is strained by +0.8% and −3.5% in the plane and +1.3% along its normal", "values": {"valence_offset_eV": -1.54, "conduction_offset_eV": 3.37, "work_of_separation_J_per_m2": 0.44, "shortest_distance_across_A": 2.91, "interface_dipole_eV": -0.07, "alignment": "straddling (type I), with the lower conduction edge in GeSb₂Te₄ and the higher valence edge in GeSb₂Te₄"}, "standard_errors": {}, "definitions": {"valence_offset_eV": "The film's valence edge less the substrate's.", "conduction_offset_eV": "The film's conduction edge less the substrate's.", "work_of_separation_J_per_m2": "The energy to part the interface into two relaxed slabs, with the film still strained.", "shortest_distance_across_A": "The shortest distance between an atom of the substrate and one of the film.", "interface_dipole_eV": "How far joining raises the film's levels against the substrate's, from where a common vacuum level puts them."}, "search": ["the learned potential PET-MAD, with D3's dispersion, relaxed 32 placings, and has a work of separation of 0.48 J/m² for this one", "GeSb₂Te₄ ends, before relaxing and in one cell of its face, in Te, Sb at 1.7 Å", "ScAl₃N₄ ends, before relaxing and in one cell of its face, in ScAl₃N₄, ScAl₃N₄ at 1.6 Å", "ScAl₃N₄'s indices are on its ordered cell's axes, and its (010) is the (11-20) face of its parent wurtzite"], "other_endings": [], "bonding": "shortest distance across 2.91 Å (Sc–Te, the film's atom first); contacts within 1.17 times their covalent radii and 0.7 Å of both atoms' shortest: Sc–Te 2.7 per nm² at 2.91–3.33 Å", "structure": {"cell_A": [[-2.13, 11.067, 0.0], [-8.52, -7.378, 0.0], [0.0, 0.0, 60.48]], "symbols": "Te Sb Te Ge Te Sb Te Te Sb Te Ge Te Sb Te Te Sb Te Ge Te Sb Te Te Sb Te Ge Te Sb Te Te Sb Te Ge Te Sb Te Te Sb Te Ge Te Sb Te Te Sb Te Ge Te Sb Te Te Sb Te Ge Te Sb Te Te Sb Te Ge Te Sb Te Te Sb Te Ge Te Sb Te Te Sb Te Ge Te Sb Te Te Sb Te Ge Te Sb Te Te Sb Te Ge Te Sb Te Te Sb Te Ge Te Sb Te Sc Al Al Al N N N N Sc Al Al Al N N N N Sc Al Al Al N N N N Sc Al Al Al N N N N Sc Al Al Al N N N N Sc Al Al Al N N N N Sc Al Al Al N N N N Sc Al Al Al N N N N Sc Al Al Al N N N N Sc Al Al Al N N N N Sc Al Al Al N N N N Sc Al Al Al N N N N Sc Al Al Al N N N N Sc Al Al Al N N N N Sc Al Al Al N N N N Sc Al Al Al N N N N Sc Al Al Al N N N N Sc Al Al Al N N N N Sc Al Al Al N N N N Sc Al Al Al N N N N Sc Al Al Al N N N N Sc Al Al Al N N N N Sc Al Al Al N N N N Sc Al Al Al N N N N", "substrate_atoms": 98, "positions_from_the_learned_potential_A": [[-6.39, -1.23, 7.61], [-4.25, -2.46, 9.31], [-6.39, -3.69, 11.32], [-6.39, -1.23, 12.98], [-4.26, -2.46, 14.67], [-4.26, -0.0, 16.68], [-6.39, -1.23, 18.38], [-4.26, -2.46, 21.33], [-6.39, -3.69, 23.03], [-6.39, -1.23, 25.04], [-4.26, -2.46, 26.73], [-4.27, 0.02, 28.36], [-6.4, -1.23, 30.41], [-4.22, -2.51, 32.2], [-8.52, 2.46, 7.61], [-6.38, 1.23, 9.31], [-8.52, 0.0, 11.32], [-8.52, 2.46, 12.98], [-6.39, 1.23, 14.67], [-6.39, 3.69, 16.68], [-8.52, 2.46, 18.38], [-6.39, 1.23, 21.33], [-8.52, 0.0, 23.03], [-8.52, 2.46, 25.04], [-6.39, 1.23, 26.73], [-6.36, 3.69, 28.34], [-8.44, 2.54, 30.31], [-6.47, 1.2, 32.16], [-4.26, 2.46, 7.61], [-2.12, 1.23, 9.31], [-4.26, 0.0, 11.32], [-4.26, 2.46, 12.98], [-2.13, 1.23, 14.67], [-2.13, 3.69, 16.68], [-4.26, 2.46, 18.38], [-2.13, 1.23, 21.33], [-4.26, 0.0, 23.03], [-4.26, 2.46, 25.04], [-2.13, 1.23, 26.73], [-2.15, 3.66, 28.39], [-4.26, 2.46, 30.58], [-2.18, 1.26, 32.27], [-6.39, 6.15, 7.61], [-4.25, 4.92, 9.31], [-6.39, 3.69, 11.32], [-6.39, 6.15, 12.98], [-4.26, 4.92, 14.67], [-4.26, 7.38, 16.68], [-6.39, 6.15, 18.38], [-4.26, 4.92, 21.33], [-6.39, 3.69, 23.03], [-6.39, 6.15, 25.04], [-4.26, 4.92, 26.73], [-4.27, 7.39, 28.43], [-6.32, 6.2, 30.45], [-4.28, 4.9, 32.23], [-8.52, -4.92, 7.61], [-8.51, 4.92, 9.31], [-8.52, -7.38, 11.32], [-8.52, -4.92, 12.98], [-8.52, 4.92, 14.67], [-6.39, -3.69, 16.68], [-8.52, -4.92, 18.38], [-8.52, 4.92, 21.33], [-10.65, 3.69, 23.03], [-8.52, -4.92, 25.04], [-8.52, 4.92, 26.73], [-6.41, -3.71, 28.45], [-8.51, -4.89, 30.37], [-8.58, 4.89, 32.05], [-2.13, 6.15, 7.61], [-8.51, -2.46, 9.31], [-2.13, 3.69, 11.32], [-2.13, 6.15, 12.98], [-8.52, -2.46, 14.67], [-8.52, -0.0, 16.68], [-2.13, 6.15, 18.38], [-8.52, -2.46, 21.33], [-2.13, 3.69, 23.03], [-2.13, 6.15, 25.04], [-8.52, -2.46, 26.73], [-8.52, -0.06, 28.44], [-2.1, 6.13, 30.29], [-8.48, -2.48, 32.03], [-2.13, -1.23, 7.61], [-2.12, 8.61, 9.31], [-4.26, 7.38, 11.32], [-2.13, -1.23, 12.98], [-2.13, 8.61, 14.67], [-0.0, -0.0, 16.68], [-2.13, -1.23, 18.38], [-2.13, 8.61, 21.33], [-4.26, 7.38, 23.03], [-2.13, -1.23, 25.04], [-2.13, 8.61, 26.73], [-2.14, 11.05, 28.36], [-2.27, -1.14, 30.44], [-2.11, 8.64, 31.8], [-1.18, 2.99, 52.87], [-1.15, 0.19, 52.29], [-9.03, 2.98, 52.43], [-4.16, 3.83, 52.41], [-2.42, 1.42, 52.58], [-7.96, -6.62, 52.53], [-5.43, 5.05, 52.82], [-2.49, 4.44, 52.54], [-2.32, 8.45, 51.18], [-2.23, 5.47, 51.04], [-7.75, -2.46, 51.06], [-7.51, -5.56, 51.04], [-3.58, 6.82, 51.04], [-9.03, -1.0, 51.02], [-8.65, -4.09, 51.15], [-5.8, -4.73, 50.98], [-1.27, 2.97, 49.47], [-1.22, -0.03, 49.38], [-8.84, 3.02, 49.42], [-4.32, 3.65, 49.39], [-2.54, 1.34, 49.42], [-7.98, -6.56, 49.42], [-5.5, 5.11, 49.48], [-2.62, 4.54, 49.4], [-2.36, 8.51, 47.81], [-2.3, 5.5, 47.81], [-7.77, -2.51, 47.81], [-7.53, -5.59, 47.81], [-3.62, 6.88, 47.81], [-9.05, -1.04, 47.81], [-8.67, -4.12, 47.81], [-5.84, -4.68, 47.81], [-1.29, 2.98, 46.19], [-1.24, -0.03, 46.19], [-8.84, 3.02, 46.19], [-4.34, 3.63, 46.19], [-2.55, 1.35, 46.19], [-7.98, -6.57, 46.19], [-5.48, 5.1, 46.19], [-2.64, 4.54, 46.19], [-2.36, 8.51, 44.57], [-2.3, 5.5, 44.57], [-7.77, -2.51, 44.57], [-7.53, -5.59, 44.57], [-3.62, 6.88, 44.57], [-9.05, -1.04, 44.57], [-8.67, -4.12, 44.57], [-5.84, -4.68, 44.57], [-1.29, 2.98, 42.95], [-1.24, -0.03, 42.95], [-8.84, 3.02, 42.95], [-4.34, 3.63, 42.95], [-2.55, 1.35, 42.95], [-7.98, -6.57, 42.95], [-5.48, 5.1, 42.95], [-2.64, 4.54, 42.95], [-2.36, 8.51, 41.33], [-2.3, 5.5, 41.33], [-7.77, -2.51, 41.33], [-7.53, -5.59, 41.33], [-3.62, 6.88, 41.33], [-9.05, -1.04, 41.33], [-8.67, -4.12, 41.33], [-5.84, -4.68, 41.33], [-1.27, 2.95, 39.68], [-1.22, -0.04, 39.72], [-8.85, 3.04, 39.71], [-4.33, 3.64, 39.72], [-2.54, 1.33, 39.71], [-7.99, -6.55, 39.71], [-5.49, 5.11, 39.69], [-2.63, 4.52, 39.74], [-2.33, 8.49, 38.03], [-2.28, 5.49, 38.17], [-7.77, -2.5, 38.11], [-7.5, -5.56, 38.12], [-3.6, 6.86, 38.13], [-9.04, -1.02, 38.12], [-8.67, -4.11, 38.03], [-5.8, -4.69, 38.13], [-1.25, 2.91, 36.34], [-1.16, -0.06, 36.49], [-8.79, 3.07, 36.49], [-4.3, 3.65, 36.48], [-2.5, 1.29, 36.48], [-7.94, -6.54, 36.5], [-5.43, 5.13, 36.36], [-2.6, 4.49, 36.56], [-2.26, 8.56, 34.68], [-2.22, 5.73, 35.27], [-7.94, -2.56, 35.1], [-7.32, -5.43, 35.09], [-3.47, 6.99, 35.01], [-9.02, -1.11, 35.04], [-8.59, -4.19, 34.7], [-5.66, -4.74, 35.0], [-5.44, -0.69, 52.87], [-5.41, -3.5, 52.29], [-4.77, 6.67, 52.43], [-8.42, 0.14, 52.41], [-6.68, -2.27, 52.58], [-3.7, -2.93, 52.53], [-9.69, 1.36, 52.82], [-6.75, 0.75, 52.54], [-6.58, 4.76, 51.18], [-6.49, 1.78, 51.04], [-3.49, 1.23, 51.06], [-3.25, -1.87, 51.04], [-7.84, 3.13, 51.04], [-4.77, 2.69, 51.02], [-4.39, -0.4, 51.15], [-1.54, -1.04, 50.98], [-5.52, -0.72, 49.47], [-5.48, -3.72, 49.38], [-4.58, 6.71, 49.42], [-8.58, -0.03, 49.39], [-6.8, -2.35, 49.42], [-3.72, -2.87, 49.42], [-9.76, 1.42, 49.48], [-6.88, 0.85, 49.4], [-6.62, 4.82, 47.81], [-6.56, 1.81, 47.81], [-3.51, 1.18, 47.81], [-3.27, -1.9, 47.81], [-7.88, 3.19, 47.81], [-4.79, 2.65, 47.81], [-4.41, -0.43, 47.81], [-1.58, -0.99, 47.81], [-5.55, -0.71, 46.19], [-5.5, -3.72, 46.19], [-4.58, 6.71, 46.19], [-8.6, -0.06, 46.19], [-6.81, -2.34, 46.19], [-3.72, -2.88, 46.19], [-9.74, 1.41, 46.19], [-6.9, 0.86, 46.19], [-6.62, 4.82, 44.57], [-6.56, 1.81, 44.57], [-3.51, 1.18, 44.57], [-3.27, -1.9, 44.57], [-7.88, 3.19, 44.57], [-4.79, 2.65, 44.57], [-4.41, -0.43, 44.57], [-1.58, -0.99, 44.57], [-5.55, -0.71, 42.95], [-5.5, -3.72, 42.95], [-4.58, 6.71, 42.95], [-8.6, -0.06, 42.95], [-6.81, -2.34, 42.95], [-3.72, -2.88, 42.95], [-9.74, 1.41, 42.95], [-6.9, 0.86, 42.95], [-6.62, 4.82, 41.33], [-6.56, 1.81, 41.33], [-3.51, 1.18, 41.33], [-3.27, -1.9, 41.33], [-7.88, 3.19, 41.33], [-4.79, 2.65, 41.33], [-4.41, -0.43, 41.33], [-1.58, -0.99, 41.33], [-5.53, -0.73, 39.68], [-5.48, -3.73, 39.72], [-4.59, 6.72, 39.72], [-8.59, -0.04, 39.73], [-6.8, -2.36, 39.72], [-3.73, -2.86, 39.71], [-9.74, 1.43, 39.69], [-6.89, 0.83, 39.73], [-6.58, 4.8, 38.01], [-6.54, 1.81, 38.15], [-3.51, 1.19, 38.09], [-3.24, -1.86, 38.12], [-7.85, 3.18, 38.13], [-4.78, 2.67, 38.12], [-4.42, -0.42, 38.03], [-1.54, -1.0, 38.13], [-5.51, -0.74, 36.34], [-5.42, -3.73, 36.51], [-4.56, 6.76, 36.49], [-8.57, -0.02, 36.5], [-6.76, -2.37, 36.51], [-3.69, -2.84, 36.51], [-9.69, 1.46, 36.39], [-6.87, 0.82, 36.53], [-6.48, 4.88, 34.63], [-6.46, 2.01, 35.17], [-3.62, 1.13, 35.0], [-3.11, -1.74, 35.07], [-7.7, 3.32, 35.02], [-4.74, 2.57, 35.02], [-4.36, -0.49, 34.69], [-1.45, -1.06, 34.99]], "relaxed_positions_A": [[-6.39, -1.23, 7.61], [-4.25, -2.46, 9.31], [-6.39, -3.69, 11.32], [-6.39, -1.23, 12.98], [-4.26, -2.46, 14.67], [-4.26, 0.0, 16.68], [-6.39, -1.23, 18.38], [-4.26, -2.46, 21.33], [-6.39, -3.69, 23.03], [-6.39, -1.23, 25.04], [-4.26, -2.46, 26.73], [-4.28, 0.01, 28.38], [-6.43, -1.22, 30.41], [-4.26, -2.5, 32.22], [-8.52, 2.46, 7.61], [-6.38, 1.23, 9.31], [-8.52, 0.0, 11.32], [-8.52, 2.46, 12.98], [-6.39, 1.23, 14.67], [-6.39, 3.69, 16.68], [-8.52, 2.46, 18.38], [-6.39, 1.23, 21.33], [-8.52, 0.0, 23.03], [-8.52, 2.46, 25.04], [-6.39, 1.23, 26.73], [-6.35, 3.68, 28.35], [-8.44, 2.55, 30.32], [-6.47, 1.2, 32.16], [-4.26, 2.46, 7.61], [-2.12, 1.23, 9.31], [-4.26, 0.0, 11.32], [-4.26, 2.46, 12.98], [-2.13, 1.23, 14.67], [-2.13, 3.69, 16.68], [-4.26, 2.46, 18.38], [-2.13, 1.23, 21.33], [-4.26, 0.0, 23.03], [-4.26, 2.46, 25.04], [-2.13, 1.23, 26.73], [-2.17, 3.65, 28.39], [-4.27, 2.47, 30.6], [-2.15, 1.26, 32.25], [-6.39, 6.15, 7.61], [-4.25, 4.92, 9.31], [-6.39, 3.69, 11.32], [-6.39, 6.15, 12.98], [-4.26, 4.92, 14.67], [-4.26, 7.38, 16.68], [-6.39, 6.15, 18.38], [-4.26, 4.92, 21.33], [-6.39, 3.69, 23.03], [-6.39, 6.15, 25.04], [-4.26, 4.92, 26.73], [-4.29, 7.38, 28.43], [-6.33, 6.22, 30.45], [-4.26, 4.93, 32.21], [-8.52, -4.92, 7.61], [-8.51, 4.92, 9.31], [-8.52, -7.38, 11.32], [-8.52, -4.92, 12.98], [-8.52, 4.92, 14.67], [-6.39, -3.69, 16.68], [-8.52, -4.92, 18.38], [-8.52, 4.92, 21.33], [-10.65, 3.69, 23.03], [-8.52, -4.92, 25.04], [-8.52, 4.92, 26.73], [-6.4, -3.71, 28.43], [-8.51, -4.89, 30.37], [-8.58, 4.9, 32.07], [-2.13, 6.15, 7.61], [-8.51, -2.46, 9.31], [-2.13, 3.69, 11.32], [-2.13, 6.15, 12.98], [-8.52, -2.46, 14.67], [-8.52, 0.0, 16.68], [-2.13, 6.15, 18.38], [-8.52, -2.46, 21.33], [-2.13, 3.69, 23.03], [-2.13, 6.15, 25.04], [-8.52, -2.46, 26.73], [-8.51, -0.05, 28.41], [-2.08, 6.13, 30.26], [-8.52, -2.48, 32.04], [-2.13, -1.23, 7.61], [-2.12, 8.61, 9.31], [-4.26, 7.38, 11.32], [-2.13, -1.23, 12.98], [-2.13, 8.61, 14.67], [0.0, 0.0, 16.68], [-2.13, -1.23, 18.38], [-2.13, 8.61, 21.33], [-4.26, 7.38, 23.03], [-2.13, -1.23, 25.04], [-2.13, 8.61, 26.73], [-2.14, 11.04, 28.37], [-2.27, -1.14, 30.46], [-2.09, 8.64, 31.8], [-1.18, 3.0, 52.89], [-1.15, 0.19, 52.3], [-9.04, 2.98, 52.45], [-4.16, 3.84, 52.43], [-2.42, 1.42, 52.59], [-7.96, -6.61, 52.55], [-5.43, 5.06, 52.84], [-2.49, 4.44, 52.56], [-2.33, 8.45, 51.2], [-2.23, 5.48, 51.06], [-7.75, -2.46, 51.08], [-7.51, -5.55, 51.05], [-3.58, 6.83, 51.06], [-9.03, -0.99, 51.04], [-8.65, -4.08, 51.17], [-5.81, -4.72, 51.0], [-1.27, 2.98, 49.49], [-1.22, -0.03, 49.4], [-8.84, 3.03, 49.44], [-4.32, 3.66, 49.41], [-2.54, 1.35, 49.44], [-7.98, -6.55, 49.44], [-5.5, 5.11, 49.5], [-2.62, 4.54, 49.42], [-2.36, 8.52, 47.83], [-2.3, 5.51, 47.83], [-7.78, -2.5, 47.83], [-7.53, -5.58, 47.83], [-3.62, 6.89, 47.83], [-9.05, -1.03, 47.83], [-8.67, -4.12, 47.83], [-5.84, -4.67, 47.83], [-1.29, 2.98, 46.21], [-1.24, -0.03, 46.21], [-8.84, 3.03, 46.21], [-4.34, 3.64, 46.21], [-2.55, 1.35, 46.21], [-7.99, -6.57, 46.21], [-5.48, 5.11, 46.21], [-2.65, 4.55, 46.21], [-2.36, 8.52, 44.59], [-2.3, 5.51, 44.59], [-7.78, -2.5, 44.59], [-7.53, -5.58, 44.59], [-3.62, 6.89, 44.59], [-9.05, -1.03, 44.59], [-8.67, -4.12, 44.59], [-5.84, -4.67, 44.59], [-1.29, 2.98, 42.97], [-1.24, -0.03, 42.97], [-8.84, 3.03, 42.97], [-4.34, 3.64, 42.97], [-2.55, 1.35, 42.97], [-7.99, -6.57, 42.97], [-5.48, 5.11, 42.97], [-2.65, 4.55, 42.97], [-2.36, 8.52, 41.35], [-2.3, 5.51, 41.34], [-7.78, -2.5, 41.35], [-7.53, -5.58, 41.34], [-3.62, 6.89, 41.35], [-9.05, -1.03, 41.34], [-8.67, -4.12, 41.35], [-5.84, -4.67, 41.34], [-1.27, 2.95, 39.7], [-1.23, -0.03, 39.74], [-8.85, 3.05, 39.73], [-4.34, 3.65, 39.74], [-2.55, 1.33, 39.72], [-7.99, -6.54, 39.73], [-5.49, 5.12, 39.7], [-2.63, 4.52, 39.76], [-2.32, 8.49, 38.04], [-2.28, 5.49, 38.18], [-7.78, -2.49, 38.13], [-7.5, -5.55, 38.14], [-3.6, 6.86, 38.14], [-9.05, -1.01, 38.14], [-8.68, -4.1, 38.04], [-5.8, -4.69, 38.14], [-1.25, 2.91, 36.35], [-1.16, -0.05, 36.52], [-8.8, 3.08, 36.5], [-4.3, 3.66, 36.5], [-2.5, 1.29, 36.5], [-7.95, -6.53, 36.52], [-5.42, 5.14, 36.37], [-2.59, 4.49, 36.57], [-2.24, 8.57, 34.7], [-2.21, 5.74, 35.28], [-7.93, -2.55, 35.12], [-7.32, -5.43, 35.11], [-3.46, 7.0, 35.03], [-9.01, -1.1, 35.05], [-8.58, -4.18, 34.7], [-5.66, -4.75, 35.03], [-5.44, -0.69, 52.89], [-5.41, -3.5, 52.3], [-4.78, 6.67, 52.45], [-8.42, 0.15, 52.43], [-6.68, -2.26, 52.59], [-3.7, -2.92, 52.55], [-9.69, 1.37, 52.84], [-6.75, 0.75, 52.56], [-6.59, 4.76, 51.2], [-6.49, 1.79, 51.06], [-3.49, 1.23, 51.08], [-3.25, -1.86, 51.05], [-7.84, 3.14, 51.06], [-4.77, 2.69, 51.04], [-4.39, -0.39, 51.17], [-1.55, -1.03, 51.0], [-5.53, -0.71, 49.49], [-5.48, -3.72, 49.4], [-4.58, 6.72, 49.44], [-8.58, -0.03, 49.41], [-6.8, -2.34, 49.44], [-3.72, -2.86, 49.44], [-9.76, 1.42, 49.5], [-6.88, 0.85, 49.42], [-6.62, 4.83, 47.83], [-6.56, 1.82, 47.83], [-3.52, 1.18, 47.83], [-3.27, -1.89, 47.83], [-7.88, 3.2, 47.83], [-4.79, 2.66, 47.83], [-4.41, -0.43, 47.83], [-1.58, -0.98, 47.83], [-5.55, -0.71, 46.21], [-5.5, -3.71, 46.21], [-4.58, 6.72, 46.21], [-8.6, -0.05, 46.21], [-6.81, -2.34, 46.21], [-3.73, -2.88, 46.21], [-9.74, 1.42, 46.21], [-6.91, 0.86, 46.21], [-6.62, 4.83, 44.59], [-6.56, 1.82, 44.59], [-3.52, 1.18, 44.59], [-3.27, -1.89, 44.59], [-7.88, 3.2, 44.59], [-4.79, 2.66, 44.59], [-4.41, -0.43, 44.59], [-1.58, -0.98, 44.59], [-5.55, -0.71, 42.97], [-5.5, -3.71, 42.97], [-4.58, 6.72, 42.97], [-8.6, -0.05, 42.97], [-6.81, -2.34, 42.97], [-3.73, -2.88, 42.97], [-9.74, 1.42, 42.97], [-6.91, 0.86, 42.97], [-6.62, 4.83, 41.35], [-6.56, 1.82, 41.34], [-3.52, 1.18, 41.35], [-3.27, -1.89, 41.34], [-7.88, 3.2, 41.35], [-4.79, 2.66, 41.34], [-4.41, -0.43, 41.35], [-1.58, -0.98, 41.34], [-5.53, -0.73, 39.7], [-5.48, -3.72, 39.74], [-4.6, 6.73, 39.73], [-8.6, -0.03, 39.75], [-6.8, -2.36, 39.73], [-3.73, -2.85, 39.73], [-9.75, 1.43, 39.71], [-6.89, 0.83, 39.75], [-6.58, 4.8, 38.02], [-6.54, 1.81, 38.17], [-3.52, 1.2, 38.11], [-3.24, -1.85, 38.14], [-7.85, 3.18, 38.15], [-4.78, 2.68, 38.13], [-4.42, -0.41, 38.04], [-1.54, -1.0, 38.14], [-5.5, -0.75, 36.34], [-5.41, -3.73, 36.53], [-4.56, 6.77, 36.5], [-8.56, -0.01, 36.52], [-6.75, -2.38, 36.53], [-3.69, -2.84, 36.53], [-9.68, 1.47, 36.41], [-6.85, 0.81, 36.55], [-6.47, 4.89, 34.64], [-6.46, 2.03, 35.22], [-3.63, 1.14, 35.03], [-3.09, -1.75, 35.1], [-7.7, 3.32, 35.03], [-4.73, 2.58, 35.02], [-4.34, -0.49, 34.67], [-1.43, -1.07, 35.02]], "largest_force_eV_per_A": 0.066}, "notes_on_the_results": {"warnings": ["Spin–orbit coupling may close or invert GeSb₂Te₄'s gap, so its edges may be out by a few tenths of an eV.", "The comparison with measurements had no search of the whole zone, and took every spin–orbit shift from r²SCAN, so it doesn't test how the edges of GeSb₂Te₄ are found here."]}, "run_times": ["structure search with the learned potential PET-MAD and D3 (290 atoms): 668 s on 16 vCPUs (AMD EPYC).", "r²SCAN+rVV10 potentials and edges of a bulk crystal in our DFT code, 2 runs (7 to 8 atoms): 4 to 18 s each on 16 vCPUs (AMD EPYC, Intel Xeon).", "HSE06 band edges of a bulk crystal in our DFT code, 2 runs (7 to 8 atoms): 8 to 31 s each on 16 vCPUs (AMD EPYC).", "r²SCAN+rVV10 relaxation of a slab in our DFT code, 3 runs (98 to 290 atoms): 43 to 749 s each on 16 vCPUs (AMD EPYC, Intel Xeon).", "r²SCAN+rVV10 single point of a slab in our DFT code, 3 runs (98 to 290 atoms): 33 to 506 s each on 16 vCPUs (AMD EPYC, Intel Xeon).", "HSE06 band edges of GeSb₂Te₄, at listed points and over the zone, in our DFT code (7 atoms): 35 s on 16 vCPUs (Intel Xeon).", "HSE06 band edges of GeSb₂Te₄ over the zone, without and with spin–orbit coupling, each started from r²SCAN, in our DFT code (7 atoms): 131 s on 16 vCPUs (Intel Xeon).", "HSE06 band edges of ScAl₃N₄, at listed points and over the zone, in our DFT code (8 atoms): 13 s on 16 vCPUs (AMD EPYC)."]}